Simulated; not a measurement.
{"formula": "Gd7LuO12", "space_group": "I2_12_12_1", "property": "refractive index and optical absorption", "method": {"name": "r²SCAN by independent particles, moved to HSE06's gap, without excitons, local fields, phonons or spin–orbit coupling", "program": "dft", "known_error": "We have no test on magnets, and in our tests on 54 other crystals with direct gaps over 1.2 eV, it missed the refractive index measured below the gap by 3% on average."}, "notes": ["In a magnet one shift for all transitions is crude, and those within an ion's own shell, which colour many such crystals, are missing. r²SCAN misplaces the f levels of Gd, so the transitions from or to them are unreliable.", "r²SCAN puts lutetium's filled 4f level too high, so it may form the valence top here or mix into it, where a real crystal's doesn't.", "The remaining notes are on the crystal's structure and ground state.", "The gap in r²SCAN is typically 20 to 30% too narrow, by our tests.", "r²SCAN can choose the wrong magnetic order, or give one to a crystal that really has none."], "structure": {"cell": {"a": 10.739, "b": 10.742, "c": 10.755}, "sites": [["Gd", "4a", 0.0312, 0, 0.25], ["Gd", "4b", 0.25, 0.4706, 0], ["Gd", "4b", 0.25, 0.9683, 0], ["Gd", "4c", 0, 0.25, 0.0297], ["Gd", "4c", 0, 0.25, 0.5332], ["Gd", "8d", 0.2471, 0.2494, 0.7518], ["Lu", "4a", 0.5324, 0, 0.25], ["O", "8d", 0.1049, 0.3543, 0.877], ["O", "8d", 0.1107, 0.1518, 0.3794], ["O", "8d", 0.1169, 0.1055, 0.6537], ["O", "8d", 0.1215, 0.3906, 0.1502], ["O", "8d", 0.1498, 0.38, 0.6121], ["O", "8d", 0.1508, 0.1209, 0.1084]], "relaxed_in": "r²SCAN", "starting_structure": "a guess, made by putting other elements into another crystal's structure, and relaxing or resizing it with learned potentials"}, "values": {"refractive_index_at_long_wavelengths": 1.95, "electronic_permittivity": 3.82, "refractive_index_at_589_nm": 1.99, "birefringence_at_long_wavelengths": 0.001, "birefringence_at_589_nm": 0.001, "abbe_number": 41, "onset_of_direct_absorption_at_1_per_μm_eV": 5.3, "onset_above_band_gap_eV": 0.1, "onset_of_direct_absorption_at_10_per_μm_eV": 5.92, "direct_absorption_at_589_nm_per_μm": 0, "efficiency_of_an_ideal_solar_cell_0.5_μm_thick_by_direct_absorption_percent": 0.0}, "ground_state": {"method": "r²SCAN", "program": "dft", "energy_above_hull_meV_per_atom": 4, "magnetic_order": "ferrimagnetic"}, "notes_on_the_results": {"notes": ["Every transition is moved up by 1.23 eV, which makes the least direct gap 5.22 eV, as in HSE06. That is also its band gap, to within 0.02 eV.", "The transition across r²SCAN's least direct gap, at Γ, is allowed: its Kane energy 2|p|²/m is 1.99 eV, as a mean over polarisations. That is summed over the 4 transitions within about 0.03 eV of the lowest.", "The polarisations' onsets lie close together: their spread, from where one reaches 1 per μm to where all do, is 0.03 eV.", "Up to 12 eV, the mean ε₂, smoothed, has peaks of 4.5 at 9.3 eV and 5.3 at 11.3 eV.", "The onsets share the error of HSE06's gap. In our tests on crystals other than halides to which it gave 4 to 6 eV, HSE06 missed 14 measured band gaps by 0.4 eV on average, nearly always too narrow, and 28 edges of absorption by as much, either way."]}, "run_times": {"this_property": ["HSE06 single point with band energies (40 atoms, 2×2×2 k-mesh, bands at 2 k-points, spin-polarised): 2.1 min on 32 vCPUs (AMD EPYC).", "r²SCAN single point with independent-particle optics, 2 runs (40 atoms, 72 k-points, spin-polarised): 4.9 min (1 k-point for the optics, 250 empty bands) and 37 min (306 empty bands) on 16 vCPUs (AMD EPYC).", "Together these used 12 vCPU-hours."]}}